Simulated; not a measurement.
{"series": "Diffusion of Zr in place of Al, with one Al vacancy, along grain boundaries of RhAl (CsCl type)", "what_changes": "the boundary", "about": "These values are gathered from the members' own records, and the series may have further members that aren't given here. A pair of members is compared in the methods that have both. The methods disagree on it if two put it in opposite orders, each by more than any stated margin, and it's otherwise too close to tell if one is within that margin. Signs are counted likewise. A percentage is null where the mean size is within the margin. Agreement between methods doesn't show that they're right.", "quantities": [{"quantity": "migration barrier in the easiest direction, in eV", "methods_and_checks": ["r²SCAN forms and saddles in the DFT code, from a learned potential's search, with the other methods as single points on those structures, scaled to their own lattices. They're at 0 K, with one defect in a small periodic cell. Each migration barrier counts from the lowest state in its own cell, so a boundary that binds the mover can have a higher one than the crystal and still carry more. A migration barrier leaves out the cost of forming the defect. Antisites weren't sought beside a guest, while one of the host's own defects stands for any small group that was found with that atom less or more. Too few measurements could be compared to pass or fail our migration barriers in conducting compounds. The mean error of r²SCAN was 1.56 eV for 3 loosely measured activation energies of guests in films of TiN (205% of their size, with all of ours too high). Such measurements disagree widely, and a film may have open gaps between its grains."], "members": [{"member": "Σ3 (112)[1-10] symmetric tilt boundary", "r²SCAN": 2.88, "PBEsol": 2.77, "RPBE": 2.5}, {"member": "Σ5 (310)[001] symmetric tilt boundary", "r²SCAN": 2.79, "PBEsol": 2.73, "RPBE": 2.49}, {"member": "Σ3 (111)[1-10] symmetric tilt boundary", "r²SCAN": 3.76, "PBEsol": 3.66, "RPBE": 3.25}], "agreement": {"margin": 0.05, "all methods": {"on_each_member's_sign": {"agree": 3, "disagree": 0}, "on_each_pair's_order": {"agree": 2, "disagree": 0, "too_close_to_tell": 1}}, "PBEsol against r²SCAN": {"on_each_member's_sign": {"agree": 3, "disagree": 0}, "on_each_pair's_order": {"agree": 2, "disagree": 0, "too_close_to_tell": 1}, "mean_difference": -0.09, "mean_absolute_difference_as_percent_of_the_mean_size": 2.9, "mean_absolute_difference_in_changes_between_members_as_percent_of_their_mean_size": 5.2}, "RPBE against r²SCAN": {"on_each_member's_sign": {"agree": 3, "disagree": 0}, "on_each_pair's_order": {"agree": 2, "disagree": 0, "too_close_to_tell": 1}, "mean_difference": -0.397, "mean_absolute_difference_as_percent_of_the_mean_size": 12.6, "mean_absolute_difference_in_changes_between_members_as_percent_of_their_mean_size": 21.6}}}, {"quantity": "segregation energy of the lowest state, in eV (negative where it's bound)", "methods_and_checks": ["r²SCAN forms and saddles in the DFT code, from a learned potential's search, with the other methods as single points on those structures, scaled to their own lattices. They're at 0 K, with one defect in a small periodic cell. Each migration barrier counts from the lowest state in its own cell, so a boundary that binds the mover can have a higher one than the crystal and still carry more. A migration barrier leaves out the cost of forming the defect. Antisites weren't sought beside a guest, while one of the host's own defects stands for any small group that was found with that atom less or more. Too few measurements could be compared to pass or fail our migration barriers in conducting compounds. The mean error of r²SCAN was 1.56 eV for 3 loosely measured activation energies of guests in films of TiN (205% of their size, with all of ours too high). Such measurements disagree widely, and a film may have open gaps between its grains. "], "members": [{"member": "Σ3 (112)[1-10] symmetric tilt boundary", "r²SCAN": -0.88, "PBEsol": -0.8, "RPBE": -0.71}, {"member": "Σ5 (310)[001] symmetric tilt boundary", "r²SCAN": -2.31, "PBEsol": -2.2, "RPBE": -1.93}, {"member": "Σ3 (111)[1-10] symmetric tilt boundary", "r²SCAN": -2.41, "PBEsol": -2.43, "RPBE": -2.07}], "agreement": {"margin": 0.05, "all methods": {"on_each_member's_sign": {"agree": 3, "disagree": 0}, "on_each_pair's_order": {"agree": 3, "disagree": 0}}, "PBEsol against r²SCAN": {"on_each_member's_sign": {"agree": 3, "disagree": 0}, "on_each_pair's_order": {"agree": 3, "disagree": 0}, "mean_difference": 0.0567, "mean_absolute_difference_as_percent_of_the_mean_size": 3.7, "mean_absolute_difference_in_changes_between_members_as_percent_of_their_mean_size": 8.5}, "RPBE against r²SCAN": {"on_each_member's_sign": {"agree": 3, "disagree": 0}, "on_each_pair's_order": {"agree": 3, "disagree": 0}, "mean_difference": 0.297, "mean_absolute_difference_as_percent_of_the_mean_size": 15.9, "mean_absolute_difference_in_changes_between_members_as_percent_of_their_mean_size": 13.7}}}, {"quantity": "migration barrier in the easiest direction less the perfect crystal's, in eV", "methods_and_checks": ["r²SCAN forms and saddles in the DFT code, from a learned potential's search, with the other methods as single points on those structures, scaled to their own lattices. They're at 0 K, with one defect in a small periodic cell. Each migration barrier counts from the lowest state in its own cell, so a boundary that binds the mover can have a higher one than the crystal and still carry more. A migration barrier leaves out the cost of forming the defect. Antisites weren't sought beside a guest, while one of the host's own defects stands for any small group that was found with that atom less or more. Too few measurements could be compared to pass or fail our migration barriers in conducting compounds. The mean error of r²SCAN was 1.56 eV for 3 loosely measured activation energies of guests in films of TiN (205% of their size, with all of ours too high). Such measurements disagree widely, and a film may have open gaps between its grains."], "members": [{"member": "Σ3 (112)[1-10] symmetric tilt boundary", "r²SCAN": 0.36, "PBEsol": 0.26, "RPBE": 0.17}, {"member": "Σ5 (310)[001] symmetric tilt boundary", "r²SCAN": 0.27, "PBEsol": 0.22, "RPBE": 0.16}, {"member": "Σ3 (111)[1-10] symmetric tilt boundary", "r²SCAN": 1.23, "PBEsol": 1.16, "RPBE": 0.92}], "agreement": {"margin": 0.05, "all methods": {"on_each_member's_sign": {"agree": 3, "disagree": 0}, "on_each_pair's_order": {"agree": 2, "disagree": 0, "too_close_to_tell": 1}}, "PBEsol against r²SCAN": {"on_each_member's_sign": {"agree": 3, "disagree": 0}, "on_each_pair's_order": {"agree": 2, "disagree": 0, "too_close_to_tell": 1}, "mean_difference": -0.0733, "mean_absolute_difference_as_percent_of_the_mean_size": 11.8, "mean_absolute_difference_in_changes_between_members_as_percent_of_their_mean_size": 5.2}, "RPBE against r²SCAN": {"on_each_member's_sign": {"agree": 3, "disagree": 0}, "on_each_pair's_order": {"agree": 2, "disagree": 0, "too_close_to_tell": 1}, "mean_difference": -0.203, "mean_absolute_difference_as_percent_of_the_mean_size": 32.8, "mean_absolute_difference_in_changes_between_members_as_percent_of_their_mean_size": 20.8}}}, {"quantity": "activation energy of that mover's dilute flux in the easiest direction less the perfect crystal's, in eV (with the segregation energy counted)", "methods_and_checks": ["r²SCAN forms and saddles in the DFT code, from a learned potential's search, with the other methods as single points on those structures, scaled to their own lattices. They're at 0 K, with one defect in a small periodic cell. Each migration barrier counts from the lowest state in its own cell, so a boundary that binds the mover can have a higher one than the crystal and still carry more. A migration barrier leaves out the cost of forming the defect. Antisites weren't sought beside a guest, while one of the host's own defects stands for any small group that was found with that atom less or more. Too few measurements could be compared to pass or fail our migration barriers in conducting compounds. The mean error of r²SCAN was 1.56 eV for 3 loosely measured activation energies of guests in films of TiN (205% of their size, with all of ours too high). Such measurements disagree widely, and a film may have open gaps between its grains. "], "members": [{"member": "Σ3 (112)[1-10] symmetric tilt boundary", "r²SCAN": -0.53, "PBEsol": -0.54, "RPBE": -0.53}, {"member": "Σ5 (310)[001] symmetric tilt boundary", "r²SCAN": -2.04, "PBEsol": -1.98, "RPBE": -1.77}, {"member": "Σ3 (111)[1-10] symmetric tilt boundary", "r²SCAN": -1.17, "PBEsol": -1.28, "RPBE": -1.15}], "agreement": {"margin": 0.05, "all methods": {"on_each_member's_sign": {"agree": 3, "disagree": 0}, "on_each_pair's_order": {"agree": 3, "disagree": 0}}, "PBEsol against r²SCAN": {"on_each_member's_sign": {"agree": 3, "disagree": 0}, "on_each_pair's_order": {"agree": 3, "disagree": 0}, "mean_difference": -0.02, "mean_absolute_difference_as_percent_of_the_mean_size": 4.8, "mean_absolute_difference_in_changes_between_members_as_percent_of_their_mean_size": 11.3}, "RPBE against r²SCAN": {"on_each_member's_sign": {"agree": 3, "disagree": 0}, "on_each_pair's_order": {"agree": 3, "disagree": 0}, "mean_difference": 0.0967, "mean_absolute_difference_as_percent_of_the_mean_size": 7.8, "mean_absolute_difference_in_changes_between_members_as_percent_of_their_mean_size": 17.9}}}]}